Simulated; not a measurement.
{"property": "nucleation of a metal on a surface: a small cluster, flat against heaped", "metal": "Au", "atoms": 2, "substrate": "W(110)", "series": ["Au clusters on W(110), by the number of atoms", "Clusters of 2 atoms on W(110), by the metal", "Clusters of 2 Au atoms, by the substrate"], "slab": "The slab was cut from the bulk crystal, and its lowest 48 atoms are held. Its cell has 96 atoms.", "method": "Plane-wave PAW DFT, with a dipole correction, a 3×3 k-mesh and 0.15 eV of Gaussian smearing, from which the energies are extrapolated to none. r²SCAN+rVV10 (cutoff 450 eV) chose the structures. RPBE (420 eV) and PBEsol (420 eV) relaxed those again wherever they give a value, with no wider search. Each of these has its own lattice constant. In the DFT code each final energy had a search for lower electronic states with collinear spins, which doesn't try every magnetic order. There is no spin–orbit, zero-point or thermal term, and no vibrations were calculated. The free atom is in each method's lowest state, which needn't be the real atom's.", "search": "The learned potentials PET-MAD-S v1.6.0 and PET-OMat-S v1.0.0 (with D3) relaxed 200 random, grown and altered starts, and any that split or came within 4.3 Å of its periodic image was dropped. r²SCAN+rVV10 at 450 eV on a 2×2 k-mesh shifted off Γ began to relax 7 of their low structures, and went on with 6, of which 4 had the full settings. A potential also chose some of the relaxations' steps, but every structure here ends on DFT's own forces (at most 0.06 eV/Å, or 0.08 in the other relaxed methods).", "definitions": "A cluster is heaped if an atom sits on top of others, or stands over 1.2 Å above one and clearly further from the slab, so an upright one counts. Any other is called flat, and can be tilted, puckered or even three-dimensional. Either may be a saddle. One under which a bond of the slab has parted counts apart, as reacted. Reactions, alloying and defects weren't searched for. But for their difference, the energies are of the lower of flat and heaped, and a positive binding is a gain.", "known_errors": "This method missed our own marks against measurements. In r²SCAN+rVV10, dimers' binding on metals had a median error of 47% (0.09 eV; always guessing the measured median gives 34%), too strong in 6 of 14, with the right sign in 10 of 11 changes over 0.1 eV. Lone atoms' binding, nearly all on metals, had a median error of 26% (0.53 eV; always guessing the measured median gives 15%), too strong in 21 of 26, with the right sign in 48 of 62 changes over 0.1 eV. Whether the flat cluster of six is the lower gave the observed wetting in 50 of 59 pairs, and wrongly said 'wets' in 9 and 'does not wet' in 0, while guessing that metals alone are wetted gets 50. No nitride, silica or passivated face was among these. A search of twice the effort from another seed, on 25 random pairs of this sort, ended over 0.1 eV lower for 8 of 129 structures and as much higher for 1 (by at most 1.2 eV, or 11% of that one's binding against free atoms). It found 6 forms that the first hadn't, and missed 3. With a denser mesh (and a metal one layer thicker) or a wider sheet, the binding per atom of 12 clusters of four against free atoms moved by at most 0.09 eV (2%). Heaped less flat moved by at most 0.11 eV (10% of its mean size), but for one case whose new search missed the lowest heap, by 2.0 eV.", "energies_eV": {"heaped less flat, for the whole cluster (positive if flat is lower)": {"r²SCAN+rVV10": 2.14, "RPBE": 1.54, "PBEsol": 2.05}, "binding per atom, against lone adatoms": {"r²SCAN+rVV10": 0.03, "RPBE": -0.01, "PBEsol": 0.03}, "binding of the last atom, against a lone adatom": {"r²SCAN+rVV10": 0.05, "RPBE": -0.03, "PBEsol": 0.06}, "energy per atom over the bulk metal": {"r²SCAN+rVV10": -0.42, "RPBE": -0.71, "PBEsol": -0.42}, "binding per atom, against free atoms": {"r²SCAN+rVV10": 4.23, "RPBE": 3.17, "PBEsol": 4.15}}, "agreement_on_the_sign": {"heaped less flat, for the whole cluster (positive if flat is lower)": "all 3 methods agree", "binding per atom, against lone adatoms": "too close to tell, as a value is within 0.04 eV of zero"}, "structures_in_r²SCAN+rVV10": {"surface_cell_ang": [[10.95, -7.74], [7.3, 10.33]], "flat": {"shape": "a line", "raised_atoms": 0, "distances_between_neighbours_ang": [3.04], "each_atom's_nearest_in_the_slab_ang": ["W 2.67, W 2.74, W 2.77", "W 2.67, W 2.74, W 2.77"], "heights_over_the_clean_slab's_highest_atom_but_H_ang": [2.12, 2.12], "largest_move_of_a_slab_atom_but_H_ang": 0.05, "bader_charge_e": -1.05, "atoms'_Hirshfeld_moments_muB": [0.0, 0.0], "moment_of_the_cell_muB": 0.0, "work_function_eV": 4.74, "binding_within_the_cluster_lifted_off_and_frozen_eV": 1.54, "binding_of_that_frozen_cluster_to_the_slab_eV": 6.93, "distance_to_its_periodic_image_ang": 9.6, "atoms_from_its_middle_ang": ["Au -0.88 -1.24 0.00", "Au 0.88 1.24 0.00"], "nearest_slab_atoms_ang": ["W -0.42 0.30 -2.13", "W 1.46 2.90 -2.10", "W -2.24 -2.34 -2.10", "W 0.55 -2.35 -2.10", "W 2.40 0.27 -2.10"]}, "heaped": {"shape": "a line", "raised_atoms": 1, "distances_between_neighbours_ang": [2.51], "each_atom's_nearest_in_the_slab_ang": ["W 4.87", "W 2.65, W 2.65, W 3.00"], "heights_over_the_clean_slab's_highest_atom_but_H_ang": [4.59, 2.09], "largest_move_of_a_slab_atom_but_H_ang": 0.06, "bader_charge_e": -0.74, "atoms'_Hirshfeld_moments_muB": [0.0, 0.0], "moment_of_the_cell_muB": 0.0, "work_function_eV": 5.17, "binding_within_the_cluster_lifted_off_and_frozen_eV": 2.46, "binding_of_that_frozen_cluster_to_the_slab_eV": 3.86, "distance_to_its_periodic_image_ang": 12.6, "atoms_from_its_middle_ang": ["Au -0.03 0.02 1.25", "Au 0.03 -0.02 -1.25"], "nearest_slab_atoms_ang": ["W -0.94 -1.34 -3.33", "W 0.96 1.34 -3.33", "W 1.83 -1.29 -3.31", "W -1.81 1.29 -3.31"]}}, "lone_adatom": {"binding_against_the_free_atom_eV": {"r²SCAN+rVV10": 4.21, "RPBE": 3.18, "PBEsol": 4.12}, "in_r²SCAN+rVV10": {"each_atom's_nearest_in_the_slab_ang": ["W 2.68, W 2.68, W 2.78"], "heights_over_the_clean_slab's_highest_atom_but_H_ang": [2.1], "largest_move_of_a_slab_atom_but_H_ang": 0.05, "bader_charge_e": -0.54, "atoms'_Hirshfeld_moments_muB": [0.0], "moment_of_the_cell_muB": 0.0, "work_function_eV": 4.82}}, "free_atom's_unpaired_electrons": {"r²SCAN+rVV10": 1.0, "RPBE": 1.0, "PBEsol": 1.0}, "bulk_metal_cohesive_energy_eV": {"r²SCAN+rVV10": 3.82, "RPBE": 2.46, "PBEsol": 3.73}, "clean_slab_in_r²SCAN+rVV10": {"work_function_eV": 4.98}, "run_times": ["search for a cluster's structures on the learned potential PET-MAD-S v1.6.0, 2 runs (97 to 98 atoms): 137 to 212 s each on 8 vCPUs (AMD EPYC, Intel Xeon).", "search for a cluster's structures on the learned potential PET-OMat-S v1.0.0, 2 runs (97 to 98 atoms): 115 to 252 s each on 8 vCPUs (AMD EPYC).", "r²SCAN+rVV10 points of a first look at a cluster (first steps chosen on PET-MAD-S v1.6.0, corrected to them), in the DFT code, 4 runs (97 to 98 atoms): 146 to 269 s each on 8 vCPUs (AMD EPYC).", "r²SCAN+rVV10 points of a first look at a cluster (first steps chosen on PET-OMat-S v1.0.0, corrected to them), in the DFT code, 5 runs (97 to 98 atoms): 147 to 287 s each on 8 vCPUs (AMD EPYC).", "r²SCAN+rVV10 points that relax a cluster (first steps chosen on PET-MAD-S v1.6.0, corrected to them), in the DFT code, 2 runs (98 atoms): 145 to 244 s each on 8 vCPUs (AMD EPYC).", "r²SCAN+rVV10 points that relax a cluster, with the search for lower states (first steps chosen on PET-MAD-S v1.6.0, corrected to them), in the DFT code, 3 runs (97 to 98 atoms): 427 to 662 s each on 32 vCPUs (AMD EPYC).", "r²SCAN+rVV10 points that relax a cluster, with the search for lower states (first steps chosen on PET-OMat-S v1.0.0, corrected to them), in the DFT code, 3 runs (97 to 98 atoms): 373 to 1,368 s each on 32 vCPUs (AMD EPYC).", "RPBE points that relax a cluster, with the search for lower states (first steps chosen on PET-MAD-S v1.6.0, corrected to them), in the DFT code, 2 runs (98 atoms): 290 to 314 s each on 32 vCPUs (AMD EPYC).", "PBEsol points that relax a cluster, with the search for lower states (first steps chosen on PET-MAD-S v1.6.0, corrected to them), in the DFT code, 2 runs (98 atoms): 250 to 285 s each on 32 vCPUs (Intel Xeon).", "r²SCAN+rVV10 single points of a cluster lifted off its slab, with the search for lower states, in the DFT code, 2 runs (2 atoms): 37 to 44 s each on 8 vCPUs (AMD EPYC).", "r²SCAN+rVV10 relaxation of a bulk metal in the DFT code, 2 runs (1 atoms): 8 to 9 s each on 8 vCPUs (AMD EPYC).", "r²SCAN+rVV10 relaxation of a clean slab (96 atoms): 824 s on 16 vCPUs (AMD EPYC).", "test of whether clusters break a slab's bonds, on the learned potential PET-MAD-S v1.6.0 (100 atoms): 97 s on 4 vCPUs (AMD EPYC).", "test of whether clusters break a slab's bonds, on the learned potential PET-OMat-S v1.0.0 (100 atoms): 86 s on 4 vCPUs (AMD EPYC).", "RPBE relaxation of a bulk metal in the DFT code, 2 runs (1 atoms): 7 s each on 8 vCPUs (AMD EPYC).", "RPBE relaxation of a clean slab, 2 runs (96 atoms): 51 to 426 s each on 16 vCPUs (AMD EPYC).", "RPBE points that relax a cluster, with the search for lower states (first steps chosen on PET-OMat-S v1.0.0, corrected to them), in the DFT code (97 atoms): 170 s on 32 vCPUs (AMD EPYC).", "PBEsol relaxation of a bulk metal in the DFT code, 2 runs (1 atoms): 7 to 8 s each on 8 vCPUs (AMD EPYC).", "PBEsol relaxation of a clean slab, 2 runs (96 atoms): 50 to 368 s each on 16 vCPUs (AMD EPYC).", "PBEsol points that relax a cluster, with the search for lower states (first steps chosen on PET-OMat-S v1.0.0, corrected to them), in the DFT code (97 atoms): 176 s on 32 vCPUs (AMD EPYC).", "r²SCAN+rVV10 single point of a clean slab, with the search for lower states, in the DFT code (96 atoms): 764 s on 16 vCPUs (AMD EPYC).", "r²SCAN+rVV10 states of a free atom in the DFT code (1 atoms): 21 s on 8 vCPUs (AMD EPYC).", "RPBE single point of a clean slab, with the search for lower states, in the DFT code (96 atoms): 435 s on 16 vCPUs (AMD EPYC).", "RPBE states of a free atom in the DFT code (1 atoms): 9 s on 8 vCPUs (AMD EPYC).", "PBEsol single point of a clean slab, with the search for lower states, in the DFT code (96 atoms): 374 s on 16 vCPUs (AMD EPYC).", "PBEsol states of a free atom in the DFT code (1 atoms): 10 s on 8 vCPUs (AMD EPYC)."]}